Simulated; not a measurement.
{"series": "Single impacts of Ar at 50 eV on Si(100)-(2×1), with one Cl on each dimer atom, at 75° from the normal", "what_changes": "the aim, and with it the azimuth", "about": "These values are gathered from the members' own records, and the series may have further members that aren't given here. A pair of members is compared in the methods that have both. The methods disagree on it if two put it in opposite orders, each by more than any stated margin, and it's otherwise too close to tell if one is within that margin. Signs are counted likewise. A percentage is null where the mean size is within the margin. Agreement between methods doesn't show that they're right.", "quantities": [{"quantity": "the share of its energy that the projectile takes away, in %", "methods_and_checks": ["Each value is from one trajectory of a neutral atom into a slab at rest, by Born–Oppenheimer dynamics in VASP in the functional that is named. It hasn't been checked against measurements. The periodic cells are small, which can change what leaves and the damage. Such cells were tested against much larger ones with Ar, on a learned potential. Where either cell lost an atom off its top, both lost as many in about 70%. The counts of broken bonds differed by 28% of their mean. Bonds are judged by distance."], "members": [{"member": "point 1 of an evenly scattered sequence", "note": "In r²SCAN: The Ar is reflected, and keeps 41.29 eV (82.6% of its energy). Nothing else leaves within 430 fs. No bond is left broken or new.", "r²SCAN": 82.6}, {"member": "point 2 of an evenly scattered sequence", "note": "In r²SCAN: The Ar is reflected, and keeps 44.44 eV (88.9% of its energy). Nothing else leaves within 567 fs. No bond is left broken or new.", "r²SCAN": 88.9}]}, {"quantity": "the projectile's greatest depth beneath the host's highest atom, in Å", "methods_and_checks": ["Each value is from one trajectory of a neutral atom into a slab at rest, by Born–Oppenheimer dynamics in VASP in the functional that is named. It hasn't been checked against measurements."], "members": [{"member": "point 1 of an evenly scattered sequence", "r²SCAN": -3.4}, {"member": "point 2 of an evenly scattered sequence", "r²SCAN": -3.66}]}, {"quantity": "the greatest kinetic energy of any of the slab's atoms, in eV", "methods_and_checks": ["Each value is from one trajectory of a neutral atom into a slab at rest, by Born–Oppenheimer dynamics in VASP in the functional that is named. It hasn't been checked against measurements."], "members": [{"member": "point 1 of an evenly scattered sequence", "r²SCAN": 3.17}, {"member": "point 2 of an evenly scattered sequence", "r²SCAN": 3.07}]}, {"quantity": "the potential energy at the step with the greatest force on the projectile, in eV", "methods_and_checks": ["Single points in VASP on structures from one r²SCAN trajectory for each member, counted from the slab at rest and the projectile far away. All the methods share those structures, and what an impact leaves is partly chance, so their agreement doesn't make a jump between members a trend. No such energy has been checked against a measurement."], "members": [{"member": "point 1 of an evenly scattered sequence", "r²SCAN": 6.02, "r²SCAN+rVV10": 5.92, "PBEsol": 5.51, "RPBE": 6.19, "HSE06": 5.98}, {"member": "point 2 of an evenly scattered sequence", "r²SCAN": 6.33, "r²SCAN+rVV10": 6.23, "PBEsol": 5.8, "RPBE": 6.52}], "agreement": {"margin": 0.2, "all methods": {"on_each_member's_sign": {"agree": 2, "disagree": 0}, "on_each_pair's_order": {"agree": 1, "disagree": 0}}, "r²SCAN+rVV10 against r²SCAN": {"on_each_member's_sign": {"agree": 2, "disagree": 0}, "on_each_pair's_order": {"agree": 1, "disagree": 0}, "mean_difference": -0.1, "mean_absolute_difference_as_percent_of_the_mean_size": 1.6, "mean_absolute_difference_in_changes_between_members_as_percent_of_their_mean_size": 0.0}, "PBEsol against r²SCAN": {"on_each_member's_sign": {"agree": 2, "disagree": 0}, "on_each_pair's_order": {"agree": 1, "disagree": 0}, "mean_difference": -0.52, "mean_absolute_difference_as_percent_of_the_mean_size": 8.4, "mean_absolute_difference_in_changes_between_members_as_percent_of_their_mean_size": 6.5}, "RPBE against r²SCAN": {"on_each_member's_sign": {"agree": 2, "disagree": 0}, "on_each_pair's_order": {"agree": 1, "disagree": 0}, "mean_difference": 0.18, "mean_absolute_difference_as_percent_of_the_mean_size": 2.9, "mean_absolute_difference_in_changes_between_members_as_percent_of_their_mean_size": 6.5}}}]}